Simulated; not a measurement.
{"series": "Core-level shifts of Na in litharge-type SnO", "what_changes": "its site, its partner and the charge", "about": "These values are gathered from the members' own records, and the series may have further members that aren't given here. A pair of members is compared in the methods that have both. The methods disagree on it if two put it in opposite orders, each by more than any stated margin, and it's otherwise too close to tell if one is within that margin. Signs are counted likewise. A percentage is null where the mean size is within the margin. Agreement between methods doesn't show that they're right.", "quantities": [{"quantity": "its Na 1s shift, against the line of Na_Sn(-1) in the same crystal, in eV", "methods_and_checks": ["Each is a ΔSCF shift in VASP, with a whole core hole, on r²SCAN's structure in a cell of 120 sites, and is positive for a higher binding energy. A small v is a vacancy. This method missed its lab check: r²SCAN's shifts of hosts' atoms were a mean 56% off those measured for the same bonds at surfaces, at interfaces and in films, mostly too large at charged defects and too small at neutral ones, and its shifts of guests were 89% off. That of Si–H in silicon had the wrong sign, and no metal's line was checked."], "members": [{"member": "F_O–Na_Sn(0)", "note": "The Na has 1 F at 2.22 Å and 3 O at 2.27 to 2.35 Å.", "r²SCAN": 0.38, "HSE06": 0.39, "PBEsol": 0.36}, {"member": "Na_Sn–H_i(0)", "note": "The Na has 4 O at 2.23 to 2.44 Å and 1 H at 2.34 Å.", "r²SCAN": 0.3, "HSE06": 0.31, "PBEsol": 0.29}, {"member": "Na_Sn–Y_Sn(0)", "note": "The Na has 4 O at 2.30 to 2.35 Å.", "r²SCAN": 0.29, "HSE06": 0.29, "PBEsol": 0.29}, {"member": "Na_Sn–v_O(+1)", "note": "The Na has 3 O at 2.27 to 2.31 Å.", "r²SCAN": 0.76, "HSE06": 0.8, "PBEsol": 0.73}], "agreement": {"margin": 0.1, "all methods": {"on_each_member's_sign": {"agree": 4, "disagree": 0}, "on_each_pair's_order": {"agree": 3, "disagree": 0, "too_close_to_tell": 3}}, "HSE06 against r²SCAN": {"on_each_member's_sign": {"agree": 4, "disagree": 0}, "on_each_pair's_order": {"agree": 3, "disagree": 0, "too_close_to_tell": 3}, "mean_difference": 0.015, "mean_absolute_difference_as_percent_of_the_mean_size": 3.5, "mean_absolute_difference_in_changes_between_members_as_percent_of_their_mean_size": 8.1}, "PBEsol against r²SCAN": {"on_each_member's_sign": {"agree": 4, "disagree": 0}, "on_each_pair's_order": {"agree": 3, "disagree": 0, "too_close_to_tell": 3}, "mean_difference": -0.015, "mean_absolute_difference_as_percent_of_the_mean_size": 3.5, "mean_absolute_difference_in_changes_between_members_as_percent_of_their_mean_size": 6.7}}}]}